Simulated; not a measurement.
{"formula": "AgInGeTe4", "space_group": "I-4", "property": "lattice thermal conductivity", "of": {"temperature_K": 300}, "method": {"name": "the phonons' Boltzmann equation with three-phonon, four-phonon and isotope scattering, and wave-like tunnelling between branches, on forces from r²SCAN+rVV10", "program": "The DFT code, phono3py 4.13 and FourPhonon 1.3, with our own scripts for the force constants", "known_error": "In our test of r²SCAN near 300 K on 44 crystals that are bonded in three dimensions, it lay typically 13% above single crystals' measured values and 50% above polycrystals', and one in ten was off by a factor of 2."}, "notes": ["The crystal is taken as perfectly ordered, and any mixing of its elements on one kind of site, as in a solid solution, would usually lower the conductivity, and greatly if their masses differ widely.", "The conductivity is a mean over directions, for the perfect lattice as it is at 0 K, whether or not that survives to this temperature.", "The force constants were fitted to the forces in 206 randomly displaced supercells, with Born charges found by perturbation theory with r²SCAN.", "The strongest bonds set the cubic forces' share, which says little of a loosely held atom.", "The carriers' medians are weighted by the heat that each mode carries, and that of the free path needn't be the product of the other two. These medians follow whichever modes still carry the heat, so more scattering can raise them.", "Branches are counted from the lowest at each wavevector.", "The phonons' mesh has 1,694 wavevectors, and a listed mode's share of the heat is that of all its equivalent wavevectors together. The modes nearest Γ also stand for the longer waves that the mesh misses, so their shares, and those of the lowest frequencies, depend on the mesh.", "Tunnelling between branches is in the conductivity, and is left out of the shares of the heat and of the medians.", "Wavevectors q are in the reciprocal axes of the conventional cell.", "The values leave out spin–orbit coupling.", "The remaining notes are on the crystal's structure and ground state.", "r²SCAN+rVV10 puts Cu's and Ag's filled d levels too high, so such a compound's gap is typically 0.6 to 1.1 eV too narrow, and can close.", "With spin–orbit coupling a gap in r²SCAN+rVV10 is usually too narrow, so it needn't be nearer the real one than the gap without."], "values": {"conductivity_W_per_m_K": 2.2, "conductivity_by_axis_W_per_m_K": {"a": 2.4, "b": 2.4, "c": 1.9}, "isotopically_pure_conductivity_W_per_m_K": 2.3, "conductivity_in_100_nm_grains_W_per_m_K": 1.4, "conductivity_by_axis_within_one_100_nm_grain_W_per_m_K": {"a": 1.5, "b": 1.5, "c": 1.1}, "frequency_below_which_heat_is_carried_in_100_nm_grains_cm-1": {"50%": 31, "90%": 54}, "percent_of_heat_by_the_lowest_three_branches_in_100_nm_grains": 77, "lattice_thermal_diffusivity_mm2_per_s": 1.8, "isochoric_heat_capacity_MJ_per_m3_K": 1.25, "heat_carriers": {"median_free_path_nm": 52, "median_speed_km_per_s": 1.5, "median_lifetime_ps": 32, "percent_of_heat_capacity_that_carries_half_the_heat": 1.2}, "frequency_below_which_heat_is_carried_cm-1": {"50%": 26, "90%": 47}, "percent_of_heat_by_frequency_cm-1": {"0 to 10": 8, "10 to 20": 27, "20 to 30": 25, "30 to 40": 24, "40 to 50": 10, "50 to 60": 3, "60 to 70": 2, "over 70": 3}, "percent_of_heat_by_branch": {"1": 32, "2": 29, "3": 23, "4": 4, "5": 3, "6": 2, "7 to 21": 6}, "modes_that_carry_the_most_heat": [{"branch": 3, "at": "q = (1/11, 0, 0)", "equivalent_wavevectors": 4, "frequency_cm-1": 14, "speed_km_per_s": 2.8, "lifetime_ps": 96, "percent_of_heat": 3.0}, {"branch": 3, "at": "q = (1/11, 0, 1/7)", "equivalent_wavevectors": 8, "frequency_cm-1": 19, "speed_km_per_s": 2.9, "lifetime_ps": 53, "percent_of_heat": 2.8}, {"branch": 1, "at": "q = (1/11, 0, 1/7)", "equivalent_wavevectors": 8, "frequency_cm-1": 8, "speed_km_per_s": 1.4, "lifetime_ps": 220, "percent_of_heat": 2.7}, {"branch": 3, "at": "q = (0, 0, 1/7)", "equivalent_wavevectors": 2, "frequency_cm-1": 11, "speed_km_per_s": 2.7, "lifetime_ps": 200, "percent_of_heat": 2.2}, {"branch": 1, "at": "q = (1/11, 0, 0)", "equivalent_wavevectors": 4, "frequency_cm-1": 9, "speed_km_per_s": 1.8, "lifetime_ps": 150, "percent_of_heat": 2.0}, {"branch": 2, "at": "q = (1/11, 0, 0)", "equivalent_wavevectors": 4, "frequency_cm-1": 10, "speed_km_per_s": 2.0, "lifetime_ps": 110, "percent_of_heat": 1.8}, {"branch": 3, "at": "q = (1/11, 1/11, 1/7)", "equivalent_wavevectors": 8, "frequency_cm-1": 26, "speed_km_per_s": 3.0, "lifetime_ps": 33, "percent_of_heat": 1.7}, {"branch": 2, "at": "q = (1/11, 0, 1/7)", "equivalent_wavevectors": 8, "frequency_cm-1": 13, "speed_km_per_s": 2.0, "lifetime_ps": 64, "percent_of_heat": 1.6}], "heat_capacity_weighted_anharmonic_linewidth_percent_of_frequency": 1.4, "cubic_forces_at_classical_thermal_displacements_percent_of_harmonic": 20, "four_phonon_percent_of_heat_carrying_phonons_scattering": 12, "tunnelling_percent_of_conductivity": 2}, "structure": {"cell": {"a": 6.145, "c": 11.901}, "sites": [["Ag", "2a", 0, 0, 0], ["In", "2c", 0, 0.5, 0.25], ["Ge", "2b", 0, 0, 0.5], ["Te", "8g", 0.2054, 0.2677, 0.6329]], "relaxed_in": "r²SCAN+rVV10", "starting_structure": "a guess, made by putting other elements into another crystal's structure, and relaxing or resizing it with learned potentials"}, "ground_state": {"method": "r²SCAN+rVV10", "program": "dft", "energy_above_hull_meV_per_atom": 0, "magnetic_order": "none"}, "notes_on_the_results": {"notes": ["The conductivity would be 16% higher without four-phonon scattering, and 1% lower in the relaxation-time approximation.", "Our own correction for the longest sound waves, which phono3py's mesh samples poorly, gives 10% of the conductivity.", "The grains' walls are taken to scatter every phonon. The conductivity in grains includes 0.04 W/(m K) of tunnelling, which was calculated again with the walls' scattering added to the modes' widths. The values by axis within one grain include tunnelling.", "By the fitted force constants, the lowest optical mode at Γ is 42 cm⁻¹, moving the atoms mostly perpendicular to c, with 51% of its kinetic energy on Te, 33% on Ag and 15% on In; and the lowest mode of the waves that double the cell, at q = (1/2, 1/2, 0), is 32 cm⁻¹, moving the atoms mostly perpendicular to c, with 51% of its kinetic energy on Te and 38% on Ag. Under 40 cm⁻¹ the fit can be off by tens of cm⁻¹, and can hide a weak instability. A mode can be low because its atoms are heavy, so these shares needn't show which atom is held most loosely.", "A separate calculation of its harmonic spectrum, by frozen waves, found no imaginary mode at its own wavevectors."]}, "run_times": {"this_property": ["Drawing of randomly displaced supercells: 1 s on 4 vCPUs (AMD EPYC).", "r²SCAN+rVV10 single point, 156 runs: from 6 s (35 atoms, 6 k-points) to 20 s (35 atoms, 12 k-points) on 16 vCPUs (AMD EPYC), summing to 30 min.", "r²SCAN+rVV10 single point, 54 runs (21 atoms): from 17 s (9 k-points) to 23 s (12 k-points) on 4 vCPUs (AMD EPYC), summing to 18 min.", "r²SCAN DFPT permittivity and Born charges with their ground state (7 atoms, 5×5×5 k-mesh, 7×7×7 k-mesh for the density and further k-points of its own for the field's response): 69 s on 16 vCPUs (AMD EPYC).", "phono3py and FourPhonon, phonon Boltzmann transport with three-phonon scattering and randomly sampled four-phonon processes, after a fit of force constants to given forces (7 atoms, 1,694 three-phonon q-points): 4.7 min on 16 vCPUs (AMD EPYC).", "Together these used 11 vCPU-hours."]}}